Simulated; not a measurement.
{"series": "Guests on sites of Zn at the intrinsic stacking fault on (1 1 1) in zinc-blende ZnS", "what_changes": "the guest", "about": "These values are gathered from the members' own records, and the series may have further members that aren't given here. A pair of members is compared in the methods that have both. The methods disagree on it if two put it in opposite orders, each by more than any stated margin, and it's otherwise too close to tell if one is within that margin. Signs are counted likewise. A percentage is null where the mean size is within the margin. Agreement between methods doesn't show that they're right.", "quantities": [{"quantity": "the segregation energy on the site nearest the fault's middle, in eV", "methods_and_checks": [{"for": ["Li on a site of Zn, at a charge of −1", "Na on a site of Zn, at a charge of −1", "Cu on a site of Zn, at a charge of −1", "Ag on a site of Zn, at a charge of −1"], "about": "Each energy is against a site far from the fault, and is negative where the fault binds the guest. The fault is polar: in r²SCAN an electron's potential energy steps by +0.022 eV across it, as the height rises towards the cation face. So a negative guest lies 0.022 eV higher anywhere above the fault, until free carriers screen the step. Its energies are shifted to count from the crystal on the other side, with the repeated cell's own field taken out. Every method takes r²SCAN's step, so they agree more than they otherwise would. r²SCAN relaxed a member in the DFT code, with plane waves and PAW, and any other functional is a single point on that structure, scaled to its own volume but for HSE06 and TASK. No segregation energy has been checked against a measurement."}, {"for": ["Be on a site of Zn, neutral", "Mg on a site of Zn, neutral", "Ca on a site of Zn, neutral", "Mn on a site of Zn, neutral", "Co on a site of Zn, neutral", "Cd on a site of Zn, neutral", "Hg on a site of Zn, neutral"], "about": "Each energy is against a site far from the fault, and is negative where the fault binds the guest. r²SCAN relaxed a member in the DFT code, with plane waves and PAW, and any other functional is a single point on that structure, scaled to its own volume but for HSE06 and TASK. No segregation energy has been checked against a measurement."}, {"for": ["Al on a site of Zn, at a charge of +1", "Sc on a site of Zn, at a charge of +1", "Ga on a site of Zn, at a charge of +1", "In on a site of Zn, at a charge of +1"], "about": "Each energy is against a site far from the fault, and is negative where the fault binds the guest. The fault is polar: in r²SCAN an electron's potential energy steps by +0.022 eV across it, as the height rises towards the cation face. So a positive guest lies 0.022 eV higher anywhere below the fault, until free carriers screen the step. Its energies are shifted to count from the crystal on the other side, with the repeated cell's own field taken out. Every method takes r²SCAN's step, so they agree more than they otherwise would. r²SCAN relaxed a member in the DFT code, with plane waves and PAW, and any other functional is a single point on that structure, scaled to its own volume but for HSE06 and TASK. No segregation energy has been checked against a measurement."}], "members": [{"member": "Li on a site of Zn, at a charge of −1", "r2SCAN": 0.005, "HSE06": 0.008, "PBEsol": 0.005}, {"member": "Be on a site of Zn, neutral", "r2SCAN": 0.018, "HSE06": 0.017, "PBEsol": 0.016}, {"member": "Na on a site of Zn, at a charge of −1", "r2SCAN": -0.038, "HSE06": -0.029, "PBEsol": -0.037}, {"member": "Mg on a site of Zn, neutral", "r2SCAN": -0.025, "HSE06": -0.021, "PBEsol": -0.026}, {"member": "Al on a site of Zn, at a charge of +1", "r2SCAN": 0.003, "HSE06": 0.005, "PBEsol": 0.001}, {"member": "Ca on a site of Zn, neutral", "r2SCAN": -0.094, "HSE06": -0.082, "PBEsol": -0.09}, {"member": "Sc on a site of Zn, at a charge of +1", "r2SCAN": -0.051, "HSE06": -0.046, "PBEsol": -0.053}, {"member": "Mn on a site of Zn, neutral", "r2SCAN": -0.014, "HSE06": -0.016, "PBEsol": -0.01}, {"member": "Co on a site of Zn, neutral", "r2SCAN": 0.026, "HSE06": 0.015, "PBEsol": 0.043}, {"member": "Cu on a site of Zn, at a charge of −1", "r2SCAN": 0.036, "HSE06": 0.03, "PBEsol": 0.036}, {"member": "Ga on a site of Zn, at a charge of +1", "r2SCAN": 0.007, "HSE06": 0.009, "PBEsol": 0.006}, {"member": "Ag on a site of Zn, at a charge of −1", "r2SCAN": 0.006, "HSE06": 0.009, "PBEsol": 0.01}, {"member": "Cd on a site of Zn, neutral", "r2SCAN": -0.022, "HSE06": -0.016, "PBEsol": -0.02}, {"member": "In on a site of Zn, at a charge of +1", "r2SCAN": -0.013, "HSE06": -0.008, "PBEsol": -0.013}, {"member": "Hg on a site of Zn, neutral", "r2SCAN": -0.01, "HSE06": -0.003, "PBEsol": -0.009}], "agreement": {"margin": 0.01, "all methods": {"on_each_member's_sign": {"agree": 8, "disagree": 0, "too_close_to_tell": 7}, "on_each_pair's_order": {"agree": 81, "disagree": 0, "too_close_to_tell": 24}}, "HSE06 against r2SCAN": {"on_each_member's_sign": {"agree": 9, "disagree": 0, "too_close_to_tell": 6}, "on_each_pair's_order": {"agree": 81, "disagree": 0, "too_close_to_tell": 24}, "mean_difference": 0.00253, "mean_absolute_difference_as_percent_of_the_mean_size": 21.2, "mean_absolute_difference_in_changes_between_members_as_percent_of_their_mean_size": 17.7}, "PBEsol against r2SCAN": {"on_each_member's_sign": {"agree": 9, "disagree": 0, "too_close_to_tell": 6}, "on_each_pair's_order": {"agree": 88, "disagree": 0, "too_close_to_tell": 17}, "mean_difference": 0.00167, "mean_absolute_difference_as_percent_of_the_mean_size": 11.1, "mean_absolute_difference_in_changes_between_members_as_percent_of_their_mean_size": 12.0}}}, {"quantity": "the segregation energy on the next site, 2.7 Å from the fault's middle, in eV", "methods_and_checks": [{"for": ["Li on a site of Zn, at a charge of −1", "Na on a site of Zn, at a charge of −1", "Cu on a site of Zn, at a charge of −1", "Ag on a site of Zn, at a charge of −1"], "about": "Each energy is against a site far from the fault, and is negative where the fault binds the guest. The fault is polar: in r²SCAN an electron's potential energy steps by +0.022 eV across it, as the height rises towards the cation face. So a negative guest lies 0.022 eV higher anywhere above the fault, until free carriers screen the step. Its energies are shifted to count from the crystal on the other side, with the repeated cell's own field taken out. Every method takes r²SCAN's step, so they agree more than they otherwise would. r²SCAN relaxed a member in the DFT code, with plane waves and PAW, and any other functional is a single point on that structure, scaled to its own volume but for HSE06 and TASK. No segregation energy has been checked against a measurement."}, {"for": ["Be on a site of Zn, neutral", "Mg on a site of Zn, neutral", "Ca on a site of Zn, neutral", "Mn on a site of Zn, neutral", "Co on a site of Zn, neutral", "Cd on a site of Zn, neutral", "Hg on a site of Zn, neutral"], "about": "Each energy is against a site far from the fault, and is negative where the fault binds the guest. r²SCAN relaxed a member in the DFT code, with plane waves and PAW, and any other functional is a single point on that structure, scaled to its own volume but for HSE06 and TASK. No segregation energy has been checked against a measurement."}, {"for": ["Al on a site of Zn, at a charge of +1", "Sc on a site of Zn, at a charge of +1", "Ga on a site of Zn, at a charge of +1", "In on a site of Zn, at a charge of +1"], "about": "Each energy is against a site far from the fault, and is negative where the fault binds the guest. The fault is polar: in r²SCAN an electron's potential energy steps by +0.022 eV across it, as the height rises towards the cation face. So a positive guest lies 0.022 eV higher anywhere below the fault, until free carriers screen the step. Its energies are shifted to count from the crystal on the other side, with the repeated cell's own field taken out. Every method takes r²SCAN's step, so they agree more than they otherwise would. r²SCAN relaxed a member in the DFT code, with plane waves and PAW, and any other functional is a single point on that structure, scaled to its own volume but for HSE06 and TASK. No segregation energy has been checked against a measurement."}], "members": [{"member": "Li on a site of Zn, at a charge of −1", "r2SCAN": -0.004, "HSE06": -0.004, "PBEsol": -0.003}, {"member": "Be on a site of Zn, neutral", "r2SCAN": 0.019, "HSE06": 0.02, "PBEsol": 0.019}, {"member": "Na on a site of Zn, at a charge of −1", "r2SCAN": -0.017, "HSE06": -0.017, "PBEsol": -0.016}, {"member": "Mg on a site of Zn, neutral", "r2SCAN": -0.011, "HSE06": -0.009, "PBEsol": -0.011}, {"member": "Al on a site of Zn, at a charge of +1", "r2SCAN": 0.022, "HSE06": 0.027, "PBEsol": 0.021}, {"member": "Ca on a site of Zn, neutral", "r2SCAN": -0.024, "HSE06": -0.021, "PBEsol": -0.025}, {"member": "Sc on a site of Zn, at a charge of +1", "r2SCAN": -0.003, "HSE06": 0.003, "PBEsol": -0.006}, {"member": "Mn on a site of Zn, neutral", "r2SCAN": -0.01, "HSE06": -0.009, "PBEsol": -0.009}, {"member": "Co on a site of Zn, neutral", "r2SCAN": 0.019, "HSE06": 0.013, "PBEsol": 0.03}, {"member": "Cu on a site of Zn, at a charge of −1", "r2SCAN": 0.008, "HSE06": 0.004, "PBEsol": 0.011}, {"member": "Ga on a site of Zn, at a charge of +1", "r2SCAN": 0.022, "HSE06": 0.026, "PBEsol": 0.021}, {"member": "Ag on a site of Zn, at a charge of −1", "r2SCAN": -0.007, "HSE06": -0.008, "PBEsol": -0.005}, {"member": "Cd on a site of Zn, neutral", "r2SCAN": -0.013, "HSE06": -0.01, "PBEsol": -0.012}, {"member": "In on a site of Zn, at a charge of +1", "r2SCAN": 0.008, "HSE06": 0.014, "PBEsol": 0.008}, {"member": "Hg on a site of Zn, neutral", "r2SCAN": -0.011, "HSE06": -0.008, "PBEsol": -0.011}], "agreement": {"margin": 0.01, "all methods": {"on_each_member's_sign": {"agree": 6, "disagree": 0, "too_close_to_tell": 9}, "on_each_pair's_order": {"agree": 61, "disagree": 0, "too_close_to_tell": 44}}, "HSE06 against r2SCAN": {"on_each_member's_sign": {"agree": 6, "disagree": 0, "too_close_to_tell": 9}, "on_each_pair's_order": {"agree": 65, "disagree": 0, "too_close_to_tell": 40}, "mean_difference": 0.00153, "mean_absolute_difference_as_percent_of_the_mean_size": 22.7, "mean_absolute_difference_in_changes_between_members_as_percent_of_their_mean_size": 22.0}, "PBEsol against r2SCAN": {"on_each_member's_sign": {"agree": 9, "disagree": 0, "too_close_to_tell": 6}, "on_each_pair's_order": {"agree": 67, "disagree": 0, "too_close_to_tell": 38}, "mean_difference": 0.000933, "mean_absolute_difference_as_percent_of_the_mean_size": 13.1, "mean_absolute_difference_in_changes_between_members_as_percent_of_their_mean_size": 16.2}}}]}